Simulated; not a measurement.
{"formula": "RhPt3Sb4", "space_group": "P2/m", "property": "Bader charges", "method": {"name": "r²SCAN, with Bader's analysis of the density", "program": "our DFT code", "known_error": "In our tests on over 100 crystals, our DFT code's and VASP's mean charges of an element differed by 0.01 e in the median, and by about 0.3 e at most, in perchlorates, where our DFT code's match a calculation with all the electrons."}, "notes": ["Sites are numbered by element in the order of the structure's list, and are given only where an element's atoms differ by 0.05 e or more.", "A Bader charge is not an oxidation state: in a salt it's usually smaller, and in an alloy it also counts how the atoms share the space.", "Our own script averages the atoms' charges, and gives any maximum of the density on a bond between two like atoms of a non-metal or metalloid to those atoms.", "Electrons between the atoms, as in an electride, count as an atom's unless the density has a maximum there.", "The values leave out spin–orbit coupling."], "values": {"mean_charges_e": {"Rh": -0.44, "Pt": -0.72, "Sb": 0.65}, "charges_of_unlike_sites_e": {"Pt1": -0.77, "Pt2": -0.7, "Pt3": -0.68}, "mean_basin_volumes_Å3": {"Rh": 18.0, "Pt": 21.0, "Sb": 20.6}}, "structure": {"cell": {"a": 5.532, "b": 4.125, "c": 7.151, "beta": 90.15}, "sites": [["Rh", "1a", 0, 0, 0], ["Pt", "1d", 0.5, 0, 0], ["Pt", "1f", 0, 0.5, 0.5], ["Pt", "1h", 0.5, 0.5, 0.5], ["Sb", "2m", 0.2472, 0, 0.3286], ["Sb", "2n", 0.243, 0.5, 0.838]], "relaxed_in": "r²SCAN", "starting_structure": "a guess, made by putting other elements into another crystal's structure, and relaxing or resizing it with learned potentials"}, "ground_state": {"method": "r²SCAN", "program": "our DFT code", "energy_above_hull_meV_per_atom": 10, "magnetic_order": "none"}, "run_times": {"this_property": ["Our DFT code, r²SCAN single point with Bader charges (8 atoms, 540 k-points): 11 s on 16 vCPUs (AMD EPYC)."]}}